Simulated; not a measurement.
{"material": "I4/mcm Cr₅B₃(001) on I4₁/a SrZnF₄(001)", "family": "metals on semiconductors and insulators", "design": {"substrate": "SrZnF4", "film": "Cr5B3", "fit": 1}, "method": "One abrupt interface between two stoichiometric slabs in vacuum, at 0 K, with the film strained to the substrate. Indices are on the axes of each space group's standard setting. Each crystal was relaxed beforehand in r²SCAN+rVV10 in VASP. The learned potential PET-MAD ranked its faces and endings, and with D3 chose the arrangement, and but for magnetic metals and some other magnets set the film's thinning and inner displacements and each slab's far face, which DFT holds as they are. r²SCAN+rVV10 in our DFT code (PAW, 480 eV, dipole correction) relaxed up to 6 Å on each side of the interface, and the same atoms of each slab alone, for up to three pairs of endings. The values are those of the pair with the highest work of separation less the cost of its two cuts, which is the potential's less what the bare slabs gain in DFT. Band edges are those of the unstrained bulk crystals in HSE06, plus any spin–orbit shift from r²SCAN in VASP, lined up by the atoms' potentials in each slab's middle, and followed to the interface along any field there.", "check_against_measurements": {"summary": "The barriers were compared with published measurements on 249 pairs, whatever face was measured and with a pair's two barriers related by its measured gap, and were 0.45 eV off for electrons and 0.53 for holes (root mean square), with the largest misses on wide gaps. Their differences between two substrates under one metal beat predicting none, though for electrons only narrowly without the gaps of over 5 eV, but those between two metals on one substrate didn't: they were 0.44 eV off against 0.38, though 70% of those measured at 0.2 eV or more had the right sign. The works were compared with those of 62 pairs, mostly from liquid drops on ceramics or glass and then raised by 28% (the median by which the solid metals' calculated surface energies exceed their liquids' measured surface tensions), and were 0.76 J/m² too high on average, most of all on nitrides, SiC and diamond, and their differences were worse than predicting none (1.04 against 0.54 J/m²). The dipole is unchecked. Where two metals' barriers were calculated to differ by 0.65 eV or more, the measured difference was typically a third of that, so a ranking of metals is the calculation's, and may not hold in real contacts. The 25 electron barriers that were calculated at 0.6 eV or less, with 1.5 eV or more for holes, were 0.5 eV too low on average. About a fifth of the library was added after this comparison: most of its magnets, ordered alloys and semimetals, every crystal of over 24 atoms, and those with Pr, Nd or a noble gas. Eleven electron barriers with those metals, seven of them Cr's, were then 0.77 eV off, or 0.43 without Cr on BN, which was 2.2 eV too low. Three more were stopped unfinished.", "properties": {"electron barrier": {"bar": "missed, with an error in a change of substrate of 0.63 eV, against a bar of 0.40 and 1.31 for predicting no change", "least_change_taken_as_resolved": "0.65 eV"}, "hole barrier": {"bar": "missed, with an error in a change of substrate of 0.80 eV, against a bar of 0.40 and 1.71 for predicting no change", "least_change_taken_as_resolved": "0.8 eV"}}, "failed": {"a barrier's change between two metals on one substrate": "an error of 0.44 eV, against a bar of 0.40 and 0.38 for predicting no change", "work of separation": "an error in a change of 1.04 J/m², against a bar of 0.45 and 0.54 for predicting no change"}}, "known_limit": "Against measurements of liquid metals on crystals with a gap, this method's works of separation did worse than predicting no change. They are those of ideal, clean faces, and can be many times the measured ones, above all on diamond, SiC and nitrides. Our DFT code often warns that a k-mesh, which is shifted off Γ, lacks the crystal's symmetry. For 107 bulk crystals with that warning, the HSE06 gaps were within 0.1 eV of VASP's. Its effect on the slabs is untested.", "warnings": ["Nothing tests how far the two crystals would react in time, or whether this interface could be grown. Other faces, endings or oxygen contents can give very different values."], "caution": "Some of these results are doubtful; see the notes after them.", "substrate": {"formula": "SrZnF4", "space_group": "I4_1/a", "lattice_lengths_A": [5.427, 5.427, 11.55], "face": "(001)", "cells_in_the_ending": 1, "outer_planes_before_relaxing": "F₂, SrZn at 1.0 Å, F₂ at 2.0 Å, F₂ at 2.9 Å", "on_the_relaxed_bare_face": "each element's outermost atom lies at a depth of 0.0 Å for F, 0.9 Å for Zn and 0.9 Å for Sr", "hse06_gap_eV": 7.66, "r2scan_rvv10_gap_without_spin_orbit_coupling_eV": 5.89, "spin_orbit_coupling_included": true, "bare_ionisation_energy_eV": 10.03, "bare_electron_affinity_eV": 2.37}, "film": {"formula": "Cr5B3", "space_group": "I4/mcm", "lattice_lengths_A": [5.404, 5.404, 9.836], "face": "(001)", "cells_in_the_ending": 1, "outer_planes_before_relaxing": "Cr₄, Cr₂B₄ at 1.4 Å, Cr₄ at 2.9 Å", "on_the_relaxed_bare_face": "each element's outermost atom lies at a depth of 0.0 Å for Cr and 1.3 Å for B", "note": "The lattice lengths are the unstrained crystal's, and the bare levels the strained film's.", "bare_work_function_eV": 4.39}, "fit": "1 cell of Cr₅B₃(001) on 1 of SrZnF₄(001), with [010] along [100], in 29.4 Å² and 90 atoms; the film is strained by +0.4% and +0.4% in the plane and −0.1% along its normal", "values": {"electron_barrier_eV": 0.6, "hole_barrier_eV": 7.06, "work_of_separation_J_per_m2": 1.31, "shortest_distance_across_A": 1.92, "interface_dipole_eV": 1.42}, "standard_errors": {"electron_barrier_eV": 0.2, "hole_barrier_eV": 0.2, "interface_dipole_eV": 0.2}, "definitions": {"electron_barrier_eV": "The substrate's conduction edge less the Fermi level.", "hole_barrier_eV": "The Fermi level less the substrate's valence edge.", "work_of_separation_J_per_m2": "The energy to part the interface into two relaxed slabs, with the film still strained.", "shortest_distance_across_A": "The shortest distance between an atom of the substrate and one of the film.", "interface_dipole_eV": "How far joining raises the film's levels against the substrate's, from where a common vacuum level puts them.", "standard_errors": "Rough allowances for tied endings, a field in a slab, charge in r²SCAN's bands or a semimetal's gap on the k-mesh. They aren't statistical, and leave out the method's own error."}, "search": ["the learned potential PET-MAD, with D3's dispersion, relaxed 32 placings of 3 pairs of endings, and has a work of separation of 1.74 J/m² for this one", "SrZnF₄ ends, before relaxing and in one cell of its face, in F₂, SrZn at 1.0 Å, F₂ at 2.0 Å, F₂ at 2.9 Å", "Cr₅B₃ ends, before relaxing and in one cell of its face, in Cr₄, Cr₂B₄ at 1.4 Å, Cr₄ at 2.9 Å"], "other_endings": ["in the same DFT with Cr₅B₃ ending in B, Cr₄ at 1.0 Å, Cr₂B₄ at 2.5 Å (the cut goes through a plane of B₂, and leaves it partly filled, with B), which ranks 0.28 J/m² behind: electron barrier 2.05 eV, hole barrier 5.61 eV, dipole +0.51 eV and work of separation 1.06 J/m², with a bare work function of 4.93 eV for Cr₅B₃ and Cr–F nearest across (its joined cell's furthest atom, of F, moved 1.19 Å; less sure, for the start of a reaction or of mixing)", "in the same DFT with Cr₅B₃ ending in B₂, Cr₄ at 1.0 Å, Cr₂B₄ at 2.5 Å, which ranks 0.55 J/m² behind: electron barrier 2.06 eV, hole barrier 5.59 eV, dipole +0.99 eV and work of separation 0.74 J/m², with a bare work function of 5.43 eV for Cr₅B₃ and Cr–F nearest across (its joined cell's furthest atom, of B, moved 0.45 Å)"], "bonding": "shortest distance across 1.92 Å (Cr–F, the film's atom first); contacts within 1.17 times their covalent radii and 0.7 Å of both atoms' shortest: Cr–F 10.2 per nm² at 1.92–2.01 Å, Cr–Zn 3.4 per nm² at 2.44 Å", "structure": {"cell_A": [[5.427, 0.0, 0.0], [0.0, 5.427, 0.0], [0.0, 0.0, 48.0]], "symbols": "F F Sr Zn F F F F Sr Zn F F F F Sr Zn F F F F Sr Zn F F F F Sr Zn F F F F Sr Zn F F F F Sr Zn F F B B Cr Cr Cr Cr Cr Cr B B B B Cr Cr Cr Cr B B Cr Cr Cr Cr Cr Cr B B B B Cr Cr Cr Cr B B Cr Cr Cr Cr Cr Cr B B B B Cr Cr Cr Cr", "substrate_atoms": 42, "positions_from_the_learned_potential_A": [[1.06, 4.15, 6.77], [4.37, 1.28, 6.77], [2.71, 2.71, 7.72], [5.43, 5.43, 7.67], [4.06, 4.49, 8.68], [1.38, 0.93, 8.67], [1.4, 3.59, 9.64], [4.04, 1.83, 9.64], [2.71, 5.42, 10.6], [5.43, 2.71, 10.61], [4.53, 4.09, 11.6], [0.9, 1.33, 11.6], [3.62, 1.35, 12.5], [1.8, 4.08, 12.5], [0.0, 0.0, 13.5], [2.71, 2.71, 13.5], [1.35, 1.8, 14.51], [4.08, 3.62, 14.51], [4.08, 0.91, 15.39], [1.35, 4.52, 15.39], [0.0, 2.71, 16.39], [2.71, 0.0, 16.39], [1.8, 1.37, 17.39], [3.62, 4.06, 17.39], [0.91, 4.06, 18.28], [4.52, 1.37, 18.28], [2.71, 2.71, 19.28], [0.0, 0.0, 19.28], [4.06, 4.52, 20.28], [1.37, 0.91, 20.28], [1.37, 3.71, 21.1], [3.86, 1.92, 21.44], [2.61, 5.42, 22.2], [5.35, 2.94, 22.03], [4.73, 4.48, 23.03], [0.89, 1.6, 23.04], [3.51, 1.61, 25.94], [2.08, 4.56, 24.5], [0.05, 0.42, 24.98], [2.47, 3.58, 26.24], [0.88, 2.35, 25.95], [4.41, 4.07, 25.97], [5.29, 0.61, 41.23], [2.58, 3.32, 41.23], [0.85, 2.35, 40.63], [3.56, 1.59, 40.63], [4.31, 4.31, 40.63], [1.6, 5.06, 40.63], [2.58, 3.32, 39.07], [5.29, 0.61, 39.08], [3.2, 5.41, 39.22], [1.95, 1.24, 39.22], [0.49, 3.95, 39.22], [4.67, 2.7, 39.22], [4.36, 4.25, 37.73], [1.65, 5.11, 37.73], [0.8, 2.39, 37.73], [3.51, 1.54, 37.73], [2.58, 3.32, 36.71], [5.29, 0.61, 36.71], [3.51, 5.11, 35.69], [0.79, 4.26, 35.69], [1.65, 1.54, 35.69], [4.36, 2.39, 35.69], [5.29, 0.61, 34.25], [2.58, 3.32, 34.25], [0.51, 2.69, 34.25], [4.65, 3.96, 34.25], [3.22, 1.25, 34.25], [1.94, 5.4, 34.25], [1.65, 1.54, 32.82], [4.36, 2.39, 32.82], [3.51, 5.11, 32.82], [0.8, 4.25, 32.82], [5.29, 0.61, 31.79], [2.58, 3.32, 31.82], [0.79, 2.4, 30.79], [3.51, 1.56, 30.79], [4.36, 4.24, 30.79], [1.65, 5.1, 30.8], [2.58, 3.32, 29.2], [5.28, 0.62, 29.32], [3.22, 5.4, 29.36], [1.95, 1.26, 29.38], [0.49, 3.94, 29.34], [4.65, 2.69, 29.29], [4.4, 4.3, 27.94], [1.63, 5.15, 28.05], [0.81, 2.36, 27.94], [3.47, 1.46, 27.89]], "relaxed_positions_A": [[1.06, 4.15, 6.77], [4.37, 1.28, 6.77], [2.71, 2.71, 7.72], [5.43, 5.43, 7.67], [4.06, 4.49, 8.68], [1.38, 0.93, 8.67], [1.4, 3.59, 9.64], [4.04, 1.83, 9.64], [2.71, 5.42, 10.6], [5.43, 2.71, 10.61], [4.53, 4.09, 11.6], [0.9, 1.33, 11.6], [3.62, 1.35, 12.5], [1.8, 4.08, 12.5], [0.0, 0.0, 13.5], [2.71, 2.71, 13.5], [1.35, 1.8, 14.51], [4.08, 3.62, 14.51], [4.08, 0.91, 15.39], [1.35, 4.52, 15.39], [0.0, 2.71, 16.39], [2.71, 0.0, 16.39], [1.8, 1.37, 17.39], [3.62, 4.06, 17.39], [0.91, 4.06, 18.28], [4.52, 1.37, 18.28], [2.71, 2.71, 19.28], [0.0, 0.0, 19.28], [4.06, 4.52, 20.28], [1.37, 0.91, 20.28], [1.35, 3.67, 21.09], [3.94, 1.91, 21.37], [2.63, 5.41, 22.19], [5.4, 2.88, 22.16], [4.69, 4.42, 23.04], [0.87, 1.47, 23.09], [3.6, 1.36, 26.08], [1.99, 4.29, 24.22], [0.08, 0.22, 25.09], [2.35, 3.68, 26.17], [1.01, 2.1, 26.07], [4.38, 3.85, 26.03], [5.3, 0.41, 41.3], [2.59, 3.13, 41.3], [0.86, 2.15, 40.7], [3.57, 1.39, 40.7], [4.33, 4.11, 40.7], [1.61, 4.86, 40.7], [2.59, 3.12, 39.15], [5.3, 0.41, 39.15], [3.22, 5.21, 39.3], [1.96, 1.04, 39.3], [0.5, 3.75, 39.3], [4.68, 2.5, 39.3], [4.38, 4.06, 37.8], [1.66, 4.91, 37.8], [0.81, 2.2, 37.81], [3.52, 1.34, 37.8], [2.59, 3.12, 36.79], [5.3, 0.41, 36.79], [3.52, 4.91, 35.77], [0.81, 4.06, 35.77], [1.66, 1.34, 35.77], [4.37, 2.19, 35.77], [5.3, 0.41, 34.33], [2.59, 3.12, 34.33], [0.52, 2.49, 34.33], [4.66, 3.76, 34.33], [3.23, 1.05, 34.33], [1.95, 5.2, 34.33], [1.66, 1.34, 32.89], [4.37, 2.19, 32.89], [3.52, 4.91, 32.89], [0.81, 4.05, 32.89], [5.3, 0.4, 31.86], [2.59, 3.12, 31.86], [0.79, 2.2, 30.87], [3.53, 1.34, 30.86], [4.38, 4.04, 30.86], [1.66, 4.91, 30.87], [2.59, 3.11, 29.36], [5.3, 0.4, 29.33], [3.24, 5.2, 29.42], [1.97, 1.06, 29.43], [0.5, 3.74, 29.4], [4.67, 2.48, 29.34], [4.36, 4.07, 28.03], [1.64, 4.89, 28.15], [0.87, 2.17, 28.05], [3.51, 1.31, 27.99]], "largest_force_eV_per_A": 0.05}, "notes_on_the_results": {"warnings": ["The Fermi level has reached r²SCAN's own conduction band, whose carriers hold it back, so the barriers are less sure. The edges are read just behind the relaxed atoms.", "The joined cell has rearranged, moving an atom of F in SrZnF₄ by 2.0 Å, and another search could end elsewhere.", "The crystals have begun to react or mix, and the values include that. These atoms have lost at least half of their shortest bonds to their own crystal, and are bonded to the other: 1 F of SrZnF₄ (from Zn to Cr)."]}, "run_times": ["structure search with the learned potential PET-MAD and D3 (90 atoms): 301 s on 16 vCPUs (AMD EPYC).", "r²SCAN+rVV10 potentials and edges of a bulk crystal in our DFT code (12 atoms): 11 s on 16 vCPUs (Intel Xeon).", "HSE06 band edges of a bulk crystal in our DFT code (12 atoms): 19 s on 16 vCPUs (AMD EPYC).", "r²SCAN+rVV10 relaxation of a slab in our DFT code, 7 runs (42 to 90 atoms): 22 to 596 s each on 16 vCPUs (AMD EPYC).", "r²SCAN+rVV10 single point of a slab in our DFT code, 7 runs (42 to 90 atoms): 32 to 173 s each on 16 vCPUs (AMD EPYC, Intel Xeon)."]}